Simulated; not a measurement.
{"property": "nucleation of a metal on a surface: a small cluster, flat against heaped", "metal": "Sn", "atoms": 4, "substrate": "Rh(111)", "series": ["Sn clusters on Rh(111), by the number of atoms", "Clusters of 4 atoms on Rh(111), by the metal", "Clusters of 4 Sn atoms, by the substrate"], "slab": "The slab was cut from the bulk crystal, and its lowest 32 atoms are held. Its cell has 64 atoms.", "method": "Plane-wave PAW DFT, with a dipole correction, a 3×3 k-mesh and 0.15 eV of Gaussian smearing, from which the energies are extrapolated to none. PBEsol (cutoff 420 eV) chose the structures. r²SCAN+rVV10 (450 eV) and RPBE (420 eV) relaxed those again wherever they give a value, with no wider search. Each of these has its own lattice constant. In the DFT code each final energy had a search for lower electronic states with collinear spins, which doesn't try every magnetic order. There is no spin–orbit, zero-point or thermal term, and no vibrations were calculated. The free atom is in each method's lowest state, which needn't be the real atom's.", "search": "The learned potentials PET-MAD-S v1.6.0 and PET-OMat-S v1.0.0 (with D3) relaxed 200 random, grown and altered starts, and any that split or came within 4.3 Å of its periodic image was dropped. PBEsol at 420 eV on a 2×2 k-mesh shifted off Γ began to relax 17 of their low structures, and went on with 8, of which 4 had the full settings. A potential also chose some of the relaxations' steps, but every structure here ends on DFT's own forces (at most 0.06 eV/Å, or 0.08 in the other relaxed methods).", "definitions": "A cluster is heaped if an atom sits on top of others, or stands over 1.2 Å above one and clearly further from the slab, so an upright one counts. Any other is called flat, and can be tilted, puckered or even three-dimensional. Either may be a saddle. One under which a bond of the slab has parted counts apart, as reacted. Reactions, alloying and defects weren't searched for. But for their difference, the energies are of the lower of flat and heaped, and a positive binding is a gain.", "known_errors": "This method missed our own marks against measurements. In r²SCAN+rVV10, dimers' binding on metals had a median error of 47% (0.09 eV; always guessing the measured median gives 34%), too strong in 6 of 14, with the right sign in 10 of 11 changes over 0.1 eV. Lone atoms' binding, nearly all on metals, had a median error of 26% (0.53 eV; always guessing the measured median gives 15%), too strong in 21 of 26, with the right sign in 48 of 62 changes over 0.1 eV. Whether the flat cluster of six is the lower gave the observed wetting in 50 of 59 pairs, and wrongly said 'wets' in 9 and 'does not wet' in 0, while guessing that metals alone are wetted gets 50. No nitride, silica or passivated face was among these. A search of twice the effort from another seed, on 25 random pairs of this sort, ended over 0.1 eV lower for 8 of 129 structures and as much higher for 1 (by at most 1.2 eV, or 11% of that one's binding against free atoms). It found 6 forms that the first hadn't, and missed 3. With a denser mesh (and a metal one layer thicker) or a wider sheet, the binding per atom of 12 clusters of four against free atoms moved by at most 0.09 eV (2%). Heaped less flat moved by at most 0.11 eV (10% of its mean size), but for one case whose new search missed the lowest heap, by 2.0 eV.", "doubts": ["Some of these results are doubtful; see the notes after them."], "energies_eV": {"heaped less flat, for the whole cluster (positive if flat is lower)": {"PBEsol": 1.88, "r²SCAN+rVV10": 1.95, "RPBE": 1.62}, "binding per atom, against lone adatoms": {"PBEsol": 0.09, "r²SCAN+rVV10": 0.08, "RPBE": 0.05}, "binding of the last atom, against a lone adatom": {"PBEsol": 0.15, "r²SCAN+rVV10": 0.12, "RPBE": 0.05}, "binding per atom, against free atoms": {"PBEsol": 5.11, "r²SCAN+rVV10": 5.01, "RPBE": 4.12}, "binding against two clusters, of 2 and 2 atoms": {"PBEsol": 0.13, "r²SCAN+rVV10": 0.12, "RPBE": 0.03}}, "agreement_on_the_sign": {"heaped less flat, for the whole cluster (positive if flat is lower)": "all 3 methods agree", "binding per atom, against lone adatoms": "all 3 methods agree"}, "structures_in_PBEsol": {"surface_cell_ang": [[10.69, 0.0], [5.35, 9.26]], "flat": {"shape": "planar", "raised_atoms": 0, "distances_between_neighbours_ang": [3.12, 3.13, 3.24, 3.24], "each_atom's_nearest_in_the_slab_ang": ["Rh 2.59, Rh 2.72, Rh 2.73", "Rh 2.59, Rh 2.71, Rh 2.75", "Rh 2.59, Rh 2.72, Rh 2.73", "Rh 2.59, Rh 2.71, Rh 2.75"], "heights_over_the_clean_slab's_highest_atom_but_H_ang": [2.23, 2.23, 2.23, 2.23], "largest_move_of_a_slab_atom_but_H_ang": 0.1, "bader_charge_e": 1.72, "atoms'_Hirshfeld_moments_muB": [0.0, 0.0, 0.0, 0.0], "moment_of_the_cell_muB": 0.0, "work_function_eV": 4.61, "binding_within_the_cluster_lifted_off_and_frozen_eV": 7.7, "binding_of_that_frozen_cluster_to_the_slab_eV": 12.74, "distance_to_its_periodic_image_ang": 6.4, "atoms_from_its_middle_ang": ["Sn -2.18 0.54 0.00", "Sn 2.18 -0.54 0.00", "Sn -0.62 -2.16 0.00", "Sn 0.62 2.16 0.00"], "nearest_slab_atoms_ang": ["Rh -0.66 -3.52 -2.21", "Rh -3.38 1.18 -2.21", "Rh 0.68 3.52 -2.20", "Rh 3.39 -1.17 -2.20", "Rh 0.69 -1.16 -2.17", "Rh -0.66 1.18 -2.17", "Rh -2.01 -1.16 -2.13", "Rh 2.02 1.17 -2.14"]}, "heaped": {"shape": "three-dimensional", "raised_atoms": 1, "distances_between_neighbours_ang": [2.93, 2.93, 2.93, 3.24, 3.24, 3.24], "each_atom's_nearest_in_the_slab_ang": ["Rh 2.52, Rh 2.71, Rh 2.72", "Rh 2.52, Rh 2.72, Rh 2.72", "Rh 4.62", "Rh 2.52, Rh 2.71, Rh 2.72"], "heights_over_the_clean_slab's_highest_atom_but_H_ang": [2.18, 2.18, 4.44, 2.18], "largest_move_of_a_slab_atom_but_H_ang": 0.11, "bader_charge_e": 1.32, "atoms'_Hirshfeld_moments_muB": [0.0, 0.0, 0.0, 0.0], "moment_of_the_cell_muB": 0.0, "work_function_eV": 4.2, "binding_within_the_cluster_lifted_off_and_frozen_eV": 8.66, "binding_of_that_frozen_cluster_to_the_slab_eV": 9.9, "distance_to_its_periodic_image_ang": 7.5, "atoms_from_its_middle_ang": ["Sn -1.62 0.94 -0.56", "Sn 1.62 0.93 -0.57", "Sn 0.00 0.00 1.70", "Sn 0.00 -1.87 -0.57"], "nearest_slab_atoms_ang": ["Rh 2.73 1.58 -2.73", "Rh -2.73 1.58 -2.73", "Rh 0.00 -3.15 -2.73", "Rh 0.00 1.58 -2.65", "Rh 1.37 -0.79 -2.65", "Rh -1.37 -0.79 -2.65"]}}, "lone_adatom": {"binding_against_the_free_atom_eV": {"PBEsol": 5.02, "r²SCAN+rVV10": 4.93, "RPBE": 4.07}, "in_PBEsol": {"each_atom's_nearest_in_the_slab_ang": ["Rh 2.62, Rh 2.63, Rh 2.63"], "heights_over_the_clean_slab's_highest_atom_but_H_ang": [2.12], "largest_move_of_a_slab_atom_but_H_ang": 0.07, "bader_charge_e": 0.56, "atoms'_Hirshfeld_moments_muB": [0.0], "moment_of_the_cell_muB": 0.0, "work_function_eV": 4.95}}, "free_atom's_unpaired_electrons": {"PBEsol": 2.0, "r²SCAN+rVV10": 2.0, "RPBE": 2.0}, "clean_slab_in_PBEsol": {"work_function_eV": 5.29}, "other_runs": "Those of the lone adatom, the clean slab and the other references are in this pair's record of two atoms, and each smaller cluster's in its own.", "notes_on_the_results": {"doubts": ["The program questioned the state or energy of the flat cluster of 3 in r²SCAN+rVV10 (lower_energy_magnetic_state), the flat cluster in r²SCAN+rVV10 (unconfirmed_state), the flat cluster in RPBE (unconfirmed_nonmagnetic_state), the heaped cluster in r²SCAN+rVV10 (lower_energy_magnetic_state) and the free atom in PBEsol (fractionally_occupied_shell).", "The clean slab is magnetic in r²SCAN+rVV10, which may be an artefact, and the energies there include whatever of that magnetism the metal quenches."]}, "run_times": ["search for a cluster's structures on the learned potential PET-MAD-S v1.6.0 (68 atoms): 421 s on 8 vCPUs (AMD EPYC).", "search for a cluster's structures on the learned potential PET-OMat-S v1.0.0 (68 atoms): 210 s on 8 vCPUs (Intel Xeon).", "PBEsol points of a first look at a cluster (first steps chosen on PET-MAD-S v1.6.0, corrected to them), in the DFT code, 9 runs (68 atoms): 16 to 26 s each on one H100.", "PBEsol points of a first look at a cluster (first steps chosen on PET-OMat-S v1.0.0, corrected to them), in the DFT code, 8 runs (68 atoms): 15 to 27 s each on one H100.", "PBEsol points that relax a cluster, with the search for lower states (first steps chosen on PET-MAD-S v1.6.0, corrected to them), in the DFT code, 4 runs (68 atoms): 27 to 40 s each on one H100.", "r²SCAN+rVV10 points that relax a cluster, with the search for lower states (first steps chosen on PET-MAD-S v1.6.0, corrected to them), in the DFT code, 2 runs (68 atoms): 39 to 104 s each on one H100.", "RPBE points that relax a cluster, with the search for lower states (first steps chosen on PET-MAD-S v1.6.0, corrected to them), in the DFT code, 2 runs (68 atoms): 30 to 46 s each on one H100.", "PBEsol single points of a cluster lifted off its slab, with the search for lower states, in the DFT code, 2 runs (4 atoms): 9 to 10 s each on one H100."]}